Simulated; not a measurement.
{"material": "P-62m Pt₂Ge(10-11) on Pnma Sb₂Se₃(100)", "family": "metals on semiconductors and insulators", "design": {"substrate": "Sb2Se3", "film": "Pt2Ge", "fit": 1}, "method": "One abrupt interface between two stoichiometric slabs in vacuum, at 0 K, with the film strained to the substrate. Indices are on the axes of each space group's standard setting. Each crystal was relaxed beforehand in r²SCAN+rVV10 in VASP. The learned potential PET-MAD ranked its faces and endings, and with D3 chose the arrangement, and but for magnetic metals and some other magnets set the film's thinning and inner displacements and each slab's far face, which DFT holds as they are. r²SCAN+rVV10 in our DFT code (PAW, 480 eV, dipole correction) relaxed up to 6 Å on each side of the interface, and the same atoms of each slab alone, for up to three pairs of endings. The values are those of the pair with the highest work of separation less the cost of its two cuts, which is the potential's less what the bare slabs gain in DFT. Band edges are those of the unstrained bulk crystals in HSE06, plus any spin–orbit shift from r²SCAN in VASP, lined up by the atoms' potentials in each slab's middle, and followed to the interface along any field there.", "check_against_measurements": {"summary": "The barriers were compared with published measurements on 249 pairs, whatever face was measured and with a pair's two barriers related by its measured gap, and were 0.45 eV off for electrons and 0.53 for holes (root mean square), with the largest misses on wide gaps. Their differences between two substrates under one metal beat predicting none, though for electrons only narrowly without the gaps of over 5 eV, but those between two metals on one substrate didn't: they were 0.44 eV off against 0.38, though 70% of those measured at 0.2 eV or more had the right sign. The works were compared with those of 62 pairs, mostly from liquid drops on ceramics or glass and then raised by 28% (the median by which the solid metals' calculated surface energies exceed their liquids' measured surface tensions), and were 0.76 J/m² too high on average, most of all on nitrides, SiC and diamond, and their differences were worse than predicting none (1.04 against 0.54 J/m²). The dipole is unchecked. Where two metals' barriers were calculated to differ by 0.65 eV or more, the measured difference was typically a third of that, so a ranking of metals is the calculation's, and may not hold in real contacts. The 25 electron barriers that were calculated at 0.6 eV or less, with 1.5 eV or more for holes, were 0.5 eV too low on average. About a fifth of the library was added after this comparison: most of its magnets, ordered alloys and semimetals, every crystal of over 24 atoms, and those with Pr, Nd or a noble gas. Eleven electron barriers with those metals, seven of them Cr's, were then 0.77 eV off, or 0.43 without Cr on BN, which was 2.2 eV too low. Three more were stopped unfinished.", "properties": {"electron barrier": {"bar": "missed, with an error in a change of substrate of 0.63 eV, against a bar of 0.40 and 1.31 for predicting no change", "least_change_taken_as_resolved": "0.65 eV"}, "hole barrier": {"bar": "missed, with an error in a change of substrate of 0.80 eV, against a bar of 0.40 and 1.71 for predicting no change", "least_change_taken_as_resolved": "0.8 eV"}}, "failed": {"a barrier's change between two metals on one substrate": "an error of 0.44 eV, against a bar of 0.40 and 0.38 for predicting no change", "work of separation": "an error in a change of 1.04 J/m², against a bar of 0.45 and 0.54 for predicting no change"}}, "known_limit": "Against measurements of liquid metals on crystals with a gap, this method's works of separation did worse than predicting no change. They are those of ideal, clean faces, and can be many times the measured ones, above all on diamond, SiC and nitrides.", "warnings": ["Nothing tests how far the two crystals would react in time, or whether this interface could be grown. Other faces, endings or oxygen contents can give very different values."], "caution": "Some of these results are doubtful; see the notes after them.", "substrate": {"formula": "Sb2Se3", "space_group": "Pnma", "lattice_lengths_A": [11.993, 3.991, 11.636], "face": "(100)", "cells_in_the_ending": 1, "outer_planes_before_relaxing": "Se, SbSe at 0.9 Å, SbSe at 2.0 Å, SbSe at 3.0 Å", "on_the_relaxed_bare_face": "each element's outermost atom lies at a depth of 0.0 Å for Se and 0.9 Å for Sb", "hse06_gap_eV": 1.34, "r2scan_rvv10_gap_without_spin_orbit_coupling_eV": 1.12, "spin_orbit_coupling_included": true, "bare_ionisation_energy_eV": 5.48, "bare_electron_affinity_eV": 4.13}, "film": {"formula": "Pt2Ge", "space_group": "P-62m", "lattice_lengths_A": [6.712, 6.712, 3.548], "face": "(10-11)", "cells_in_the_ending": 1, "outer_planes_before_relaxing": "Pt, Pt at 0.4 Å, PtGe at 0.9 Å, PtGe at 1.5 Å", "on_the_relaxed_bare_face": "each element's outermost atom lies at a depth of 0.0 Å for Pt and 0.1 Å for Ge", "note": "The lattice lengths are the unstrained crystal's, and the bare levels the strained film's.", "bare_work_function_eV": 5.13}, "fit": "3 cells of Pt₂Ge(10-11) on 3 of Sb₂Se₃(100), with [01-1-1] along [010], in 139.3 Å² and 228 atoms; the film is strained by +4.0% and −2.2% in the plane and −0.6% along its normal", "values": {"electron_barrier_eV": 0.63, "hole_barrier_eV": 0.71, "work_of_separation_J_per_m2": 1.13, "shortest_distance_across_A": 2.43, "interface_dipole_eV": 0.37}, "standard_errors": {}, "definitions": {"electron_barrier_eV": "The substrate's conduction edge less the Fermi level.", "hole_barrier_eV": "The Fermi level less the substrate's valence edge.", "work_of_separation_J_per_m2": "The energy to part the interface into two relaxed slabs, with the film still strained.", "shortest_distance_across_A": "The shortest distance between an atom of the substrate and one of the film.", "interface_dipole_eV": "How far joining raises the film's levels against the substrate's, from where a common vacuum level puts them."}, "search": ["the learned potential PET-MAD, with D3's dispersion, relaxed 32 placings of 2 pairs of endings, and has a work of separation of 1.19 J/m² for this one", "Sb₂Se₃ ends, before relaxing and in one cell of its face, in Se, SbSe at 0.9 Å, SbSe at 2.0 Å, SbSe at 3.0 Å", "Pt₂Ge ends, before relaxing and in one cell of its face, in Pt, Pt at 0.4 Å, PtGe at 0.9 Å, PtGe at 1.5 Å"], "other_endings": ["in the same DFT with Pt₂Ge ending in Pt, PtGe at 0.6 Å, PtGe at 1.1 Å, PtGe at 1.7 Å, which ranks 0.21 J/m² behind: electron barrier 0.81 eV, hole barrier 0.53 eV, dipole −0.01 eV and work of separation 0.92 J/m², with a bare work function of 4.93 eV for Pt₂Ge and Pt–Se nearest across (its joined cell's furthest atom, of Sb, moved 1.76 Å; less sure, for a rearranged joined cell, a rearranged bare slab and the start of a reaction or of mixing)"], "bonding": "shortest distance across 2.43 Å (Pt–Se, the film's atom first); contacts within 1.17 times their covalent radii and 0.7 Å of both atoms' shortest: Pt–Se 7.2 per nm² at 2.43–2.62 Å, Pt–Sb 3.6 per nm² at 2.61–2.63 Å, Ge–Se 0.7 per nm² at 2.63 Å", "structure": {"cell_A": [[-11.974, 0.0, 0.0], [-3.991, -11.636, 0.0], [0.0, 0.0, 50.4]], "symbols": "Se Sb Se Se Sb Sb Se Se Sb Se Se Sb Se Se Sb Sb Se Se Sb Se Se Sb Se Se Sb Sb Se Se Sb Se Se Sb Se Se Sb Sb Se Se Sb Se Se Sb Se Se Sb Sb Se Se Sb Se Se Sb Se Se Sb Sb Se Se Sb Se Se Sb Se Se Sb Sb Se Se Sb Se Se Sb Se Se Sb Sb Se Se Sb Se Se Sb Se Se Sb Sb Se Se Sb Se Se Sb Se Se Sb Sb Se Se Sb Se Se Sb Se Se Sb Sb Se Se Sb Se Se Sb Se Se Sb Sb Se Se Sb Se Pt Pt Ge Pt Ge Ge Pt Pt Pt Pt Pt Ge Pt Ge Ge Pt Pt Pt Pt Pt Ge Pt Ge Ge Pt Pt Pt Pt Pt Ge Pt Ge Ge Pt Pt Pt Pt Pt Ge Pt Ge Ge Pt Pt Pt Pt Pt Ge Pt Ge Ge Pt Pt Pt Pt Pt Ge Pt Ge Ge Pt Pt Pt Pt Pt Ge Pt Ge Ge Pt Pt Pt Pt Pt Ge Pt Ge Ge Pt Pt Pt Pt Pt Ge Pt Ge Ge Pt Pt Pt Pt Pt Ge Pt Ge Ge Pt Pt Pt Pt Pt Ge Pt Ge Ge Pt Pt Pt", "substrate_atoms": 120, "positions_from_the_learned_potential_A": [[-10.98, -9.42, 7.31], [-8.99, -11.11, 8.19], [-8.99, -6.36, 8.13], [-10.98, -1.55, 9.31], [-10.98, -7.59, 9.38], [-8.99, -3.76, 10.29], [-8.98, -10.14, 10.56], [-10.98, -5.22, 11.39], [-10.98, -0.42, 11.64], [-8.98, -2.25, 12.46], [-10.98, -8.07, 13.42], [-8.98, -6.26, 14.2], [-8.98, -11.0, 14.41], [-10.98, -4.33, 15.3], [-10.98, -9.64, 15.58], [-8.98, -2.0, 16.3], [-8.98, -7.3, 16.58], [-10.98, -0.63, 17.47], [-10.98, -5.38, 17.68], [-8.98, -3.57, 18.46], [-10.98, -9.39, 19.41], [-8.98, -11.2, 20.19], [-8.98, -6.45, 20.41], [-10.98, -1.49, 21.29], [-10.98, -7.81, 21.58], [-8.98, -3.82, 22.29], [-8.98, -10.15, 22.58], [-10.98, -5.18, 23.46], [-10.98, -0.44, 23.68], [-8.98, -2.25, 24.46], [-11.09, -7.92, 25.28], [-9.16, -5.88, 26.36], [-8.97, -11.05, 26.4], [-11.02, -4.46, 27.59], [-11.06, -9.3, 27.41], [-9.23, -1.07, 28.9], [-8.98, -7.54, 28.52], [-15.04, -11.37, 30.37], [-10.74, -6.85, 30.4], [-8.82, -3.33, 30.96], [-6.99, -9.42, 7.31], [-5.0, -11.11, 8.19], [-5.0, -6.36, 8.13], [-6.99, -1.55, 9.31], [-6.99, -7.59, 9.38], [-4.99, -3.76, 10.29], [-4.99, -10.14, 10.56], [-6.99, -5.22, 11.39], [-6.99, -0.42, 11.64], [-4.99, -2.25, 12.46], [-6.99, -8.07, 13.42], [-4.99, -6.26, 14.2], [-4.99, -11.0, 14.41], [-6.99, -4.33, 15.3], [-6.99, -9.64, 15.58], [-4.99, -2.0, 16.3], [-4.99, -7.3, 16.58], [-6.99, -0.63, 17.47], [-6.99, -5.38, 17.68], [-4.99, -3.57, 18.46], [-6.99, -9.39, 19.41], [-4.99, -11.2, 20.19], [-4.99, -6.45, 20.41], [-6.99, -1.49, 21.29], [-6.99, -7.81, 21.58], [-4.99, -3.82, 22.29], [-4.99, -10.15, 22.58], [-6.99, -5.18, 23.46], [-6.99, -0.44, 23.68], [-4.99, -2.25, 24.46], [-7.08, -8.06, 25.41], [-5.06, -6.49, 26.09], [-5.08, -11.17, 26.54], [-7.24, -4.16, 27.34], [-6.89, -9.59, 27.56], [-5.11, -1.45, 28.12], [-5.05, -7.42, 28.55], [-6.85, -0.01, 29.69], [-6.94, -5.14, 29.72], [-4.73, -3.85, 30.53], [-14.97, -9.42, 7.31], [-12.98, -11.11, 8.19], [-12.98, -6.36, 8.13], [-2.99, -1.55, 9.31], [-3.0, -7.59, 9.38], [-12.98, -3.76, 10.29], [-12.97, -10.14, 10.56], [-3.0, -5.22, 11.39], [-3.0, -0.42, 11.64], [-1.0, -2.25, 12.46], [-2.99, -8.07, 13.42], [-12.97, -6.26, 14.2], [-12.97, -11.0, 14.41], [-2.99, -4.33, 15.3], [-14.97, -9.64, 15.58], [-1.0, -2.0, 16.3], [-12.97, -7.3, 16.58], [-2.99, -0.63, 17.47], [-2.99, -5.38, 17.68], [-12.97, -3.57, 18.46], [-14.97, -9.39, 19.41], [-12.97, -11.2, 20.19], [-12.97, -6.45, 20.41], [-2.99, -1.49, 21.29], [-2.99, -7.81, 21.58], [-12.97, -3.82, 22.29], [-12.97, -10.15, 22.58], [-2.99, -5.18, 23.46], [-2.99, -0.44, 23.68], [-1.0, -2.25, 24.46], [-3.12, -8.14, 25.31], [-12.96, -5.79, 26.42], [-13.13, -11.16, 26.66], [-2.83, -3.93, 27.42], [-15.16, -9.48, 27.54], [-1.15, -2.3, 28.48], [-13.09, -7.57, 28.42], [-3.07, -0.61, 29.59], [-2.73, -6.86, 30.81], [-13.02, -3.9, 30.6], [-12.11, -2.64, 43.09], [-2.91, -7.83, 42.43], [-11.7, -5.05, 42.89], [-15.18, -10.62, 42.08], [-13.02, -9.41, 42.64], [-3.68, -5.53, 41.73], [-1.92, -3.97, 41.59], [-12.73, -6.5, 41.32], [-0.71, -1.08, 40.83], [-11.24, -3.56, 40.28], [-14.16, -9.09, 39.94], [-10.84, -6.63, 39.59], [-3.5, -4.39, 39.29], [-1.51, -2.89, 39.24], [-2.58, -7.08, 38.62], [-12.82, -5.39, 38.64], [-12.19, -8.25, 38.11], [-11.41, -2.56, 37.74], [-3.57, -9.13, 37.35], [-2.51, -2.93, 36.85], [-4.54, -4.23, 36.71], [-2.42, -5.8, 36.21], [-12.34, -4.39, 36.28], [-13.5, -8.63, 35.81], [-11.76, -6.92, 35.63], [-12.45, -1.99, 35.06], [-3.63, -8.06, 34.73], [-3.71, -2.77, 34.22], [-13.29, -4.43, 33.9], [-3.38, -5.76, 33.86], [-13.31, -7.18, 33.03], [-11.2, -5.97, 33.37], [-1.83, -2.39, 32.55], [-11.98, -0.8, 32.55], [-11.18, -3.63, 32.28], [-14.44, -9.32, 31.72], [-10.78, -10.4, 43.09], [-9.56, -3.95, 42.43], [-6.38, -1.18, 42.89], [-9.85, -6.74, 42.08], [-7.7, -5.53, 42.64], [-10.34, -1.66, 41.73], [-8.58, -0.09, 41.59], [-7.4, -2.62, 41.32], [-11.35, -8.83, 40.83], [-9.91, -11.32, 40.28], [-8.84, -5.21, 39.94], [-5.52, -2.76, 39.59], [-10.16, -0.51, 39.29], [-12.15, -10.65, 39.24], [-9.23, -3.2, 38.62], [-7.5, -1.51, 38.64], [-6.87, -4.38, 38.11], [-10.08, -10.32, 37.74], [-10.22, -5.25, 37.35], [-13.17, -10.82, 36.92], [-11.29, -0.34, 36.69], [-9.02, -1.99, 36.26], [-7.01, -0.54, 36.25], [-8.06, -4.79, 35.74], [-6.34, -3.06, 35.55], [-11.33, -9.75, 35.01], [-10.2, -4.11, 34.81], [-14.44, -10.64, 34.29], [-8.14, -0.62, 33.92], [-10.2, -1.82, 33.88], [-7.83, -3.38, 33.25], [-5.87, -2.02, 33.19], [-12.36, -10.06, 32.7], [-10.58, -8.4, 32.54], [-10.27, -11.48, 32.03], [-9.09, -5.58, 32.01], [-5.46, -6.52, 43.09], [-4.24, -0.07, 42.43], [-5.05, -8.93, 42.89], [-4.53, -2.86, 42.08], [-2.37, -1.65, 42.64], [-9.01, -9.41, 41.73], [-7.25, -7.85, 41.59], [-6.07, -10.38, 41.32], [-6.03, -4.95, 40.83], [-4.59, -7.44, 40.28], [-3.52, -1.33, 39.94], [-4.19, -10.51, 39.59], [-8.83, -8.26, 39.29], [-6.83, -6.77, 39.24], [-7.9, -10.96, 38.62], [-6.17, -9.27, 38.64], [-1.55, -0.5, 38.11], [-4.76, -6.44, 37.74], [-4.9, -1.37, 37.35], [-7.85, -6.93, 36.97], [-9.81, -8.29, 36.39], [-7.71, -9.85, 36.27], [-5.71, -8.32, 36.26], [-2.97, -0.74, 35.69], [-5.09, -10.79, 35.51], [-5.8, -6.03, 35.12], [-9.14, -11.62, 34.61], [-9.0, -6.89, 34.42], [-6.76, -8.69, 33.92], [-8.62, -9.88, 32.91], [-6.63, -11.45, 33.18], [-4.61, -9.97, 33.06], [-6.98, -6.53, 32.81], [-5.29, -4.75, 32.78], [-4.8, -7.65, 32.19], [-3.98, -1.62, 31.64]], "relaxed_positions_A": [[-10.98, -9.42, 7.31], [-8.99, -11.11, 8.19], [-8.99, -6.36, 8.13], [-10.98, -1.55, 9.31], [-10.98, -7.59, 9.38], [-8.99, -3.76, 10.29], [-8.98, -10.14, 10.56], [-10.98, -5.22, 11.39], [-10.98, -0.42, 11.64], [-8.98, -2.25, 12.46], [-10.98, -8.07, 13.42], [-8.98, -6.26, 14.2], [-8.98, -11.0, 14.41], [-10.98, -4.33, 15.3], [-10.98, -9.64, 15.58], [-8.98, -2.0, 16.3], [-8.98, -7.3, 16.58], [-10.98, -0.63, 17.47], [-10.98, -5.38, 17.68], [-8.98, -3.57, 18.46], [-10.98, -9.39, 19.41], [-8.98, -11.2, 20.19], [-8.98, -6.45, 20.41], [-10.98, -1.49, 21.29], [-10.98, -7.81, 21.58], [-8.98, -3.82, 22.29], [-8.98, -10.15, 22.58], [-10.98, -5.18, 23.46], [-10.98, -0.44, 23.68], [-8.98, -2.25, 24.46], [-11.1, -7.94, 25.31], [-9.23, -5.96, 26.28], [-8.99, -11.05, 26.46], [-11.02, -4.48, 27.6], [-11.13, -9.28, 27.49], [-9.26, -1.14, 29.0], [-8.9, -7.53, 28.47], [-15.09, -11.37, 30.38], [-10.62, -6.89, 30.4], [-9.08, -3.2, 31.09], [-6.99, -9.42, 7.31], [-5.0, -11.11, 8.19], [-5.0, -6.36, 8.13], [-6.99, -1.55, 9.31], [-6.99, -7.59, 9.38], [-4.99, -3.76, 10.29], [-4.99, -10.14, 10.56], [-6.99, -5.22, 11.39], [-6.99, -0.42, 11.64], [-4.99, -2.25, 12.46], [-6.99, -8.07, 13.42], [-4.99, -6.26, 14.2], [-4.99, -11.0, 14.41], [-6.99, -4.33, 15.3], [-6.99, -9.64, 15.58], [-4.99, -2.0, 16.3], [-4.99, -7.3, 16.58], [-6.99, -0.63, 17.47], [-6.99, -5.38, 17.68], [-4.99, -3.57, 18.46], [-6.99, -9.39, 19.41], [-4.99, -11.2, 20.19], [-4.99, -6.45, 20.41], [-6.99, -1.49, 21.29], [-6.99, -7.81, 21.58], [-4.99, -3.82, 22.29], [-4.99, -10.15, 22.58], [-6.99, -5.18, 23.46], [-6.99, -0.44, 23.68], [-4.99, -2.25, 24.46], [-7.11, -8.11, 25.39], [-5.16, -6.46, 26.06], [-5.08, -11.22, 26.49], [-7.24, -4.18, 27.3], [-6.91, -9.68, 27.52], [-5.12, -1.52, 28.19], [-5.04, -7.25, 28.57], [-6.88, -0.08, 29.72], [-6.82, -5.36, 29.53], [-4.78, -3.81, 30.49], [-14.97, -9.42, 7.31], [-12.98, -11.11, 8.19], [-12.98, -6.36, 8.13], [-2.99, -1.55, 9.31], [-3.0, -7.59, 9.38], [-12.98, -3.76, 10.29], [-12.97, -10.14, 10.56], [-3.0, -5.22, 11.39], [-3.0, -0.42, 11.64], [-1.0, -2.25, 12.46], [-2.99, -8.07, 13.42], [-12.97, -6.26, 14.2], [-12.97, -11.0, 14.41], [-2.99, -4.33, 15.3], [-14.97, -9.64, 15.58], [-1.0, -2.0, 16.3], [-12.97, -7.3, 16.58], [-2.99, -0.63, 17.47], [-2.99, -5.38, 17.68], [-12.97, -3.57, 18.46], [-14.97, -9.39, 19.41], [-12.97, -11.2, 20.19], [-12.97, -6.45, 20.41], [-2.99, -1.49, 21.29], [-2.99, -7.81, 21.58], [-12.97, -3.82, 22.29], [-12.97, -10.15, 22.58], [-2.99, -5.18, 23.46], [-2.99, -0.44, 23.68], [-1.0, -2.25, 24.46], [-3.18, -8.1, 25.32], [-13.0, -5.73, 26.45], [-13.15, -11.09, 26.7], [-2.81, -3.88, 27.4], [-15.15, -9.49, 27.51], [-1.12, -2.3, 28.52], [-13.17, -7.54, 28.44], [-3.1, -0.62, 29.61], [-2.59, -6.86, 30.98], [-13.08, -3.92, 30.6], [-12.1, -2.62, 43.09], [-2.89, -7.81, 42.43], [-11.69, -5.04, 42.89], [-15.16, -10.6, 42.08], [-13.01, -9.39, 42.64], [-3.67, -5.52, 41.74], [-1.91, -3.95, 41.59], [-12.71, -6.48, 41.32], [-0.69, -1.06, 40.84], [-11.23, -3.54, 40.28], [-14.15, -9.07, 39.94], [-10.83, -6.61, 39.6], [-3.49, -4.37, 39.29], [-1.5, -2.87, 39.24], [-2.57, -7.06, 38.62], [-12.81, -5.37, 38.64], [-12.18, -8.23, 38.11], [-11.4, -2.54, 37.74], [-3.55, -9.11, 37.35], [-2.51, -2.92, 36.86], [-4.55, -4.21, 36.75], [-2.36, -5.82, 36.23], [-12.33, -4.38, 36.28], [-13.45, -8.62, 35.79], [-11.69, -6.94, 35.63], [-12.44, -1.99, 35.07], [-3.56, -8.04, 34.7], [-3.78, -2.87, 34.25], [-13.32, -4.47, 33.92], [-3.44, -5.7, 33.93], [-13.15, -7.33, 33.15], [-11.19, -5.89, 33.33], [-1.84, -2.39, 32.61], [-12.0, -0.77, 32.55], [-11.27, -3.57, 32.27], [-14.45, -9.37, 31.76], [-10.77, -10.38, 43.09], [-9.55, -3.93, 42.43], [-6.36, -1.16, 42.89], [-9.84, -6.72, 42.08], [-7.68, -5.51, 42.64], [-10.32, -1.64, 41.74], [-8.56, -0.07, 41.59], [-7.39, -2.6, 41.32], [-11.34, -8.81, 40.84], [-9.9, -11.3, 40.28], [-8.83, -5.19, 39.94], [-5.5, -2.74, 39.6], [-10.14, -0.49, 39.29], [-12.14, -10.63, 39.24], [-9.22, -3.18, 38.62], [-7.48, -1.49, 38.64], [-6.86, -4.36, 38.11], [-10.07, -10.3, 37.74], [-10.21, -5.23, 37.35], [-13.15, -10.79, 36.93], [-11.26, -0.33, 36.7], [-8.99, -1.96, 36.26], [-6.97, -0.52, 36.23], [-8.12, -4.77, 35.72], [-6.36, -3.12, 35.57], [-11.27, -9.75, 35.01], [-10.24, -4.03, 34.8], [-14.46, -10.68, 34.35], [-8.1, -0.56, 33.94], [-10.19, -1.73, 33.9], [-7.87, -3.29, 33.25], [-5.88, -2.01, 33.22], [-12.34, -10.04, 32.69], [-10.53, -8.42, 32.54], [-10.21, -11.47, 32.04], [-9.03, -5.5, 31.94], [-5.44, -6.5, 43.09], [-4.23, -0.05, 42.43], [-5.03, -8.91, 42.89], [-4.52, -2.85, 42.08], [-2.36, -1.63, 42.64], [-8.99, -9.39, 41.74], [-7.23, -7.83, 41.59], [-6.06, -10.36, 41.32], [-6.02, -4.93, 40.84], [-4.57, -7.42, 40.28], [-3.51, -1.31, 39.94], [-4.17, -10.49, 39.6], [-8.81, -8.24, 39.29], [-6.82, -6.75, 39.24], [-7.89, -10.94, 38.62], [-6.15, -9.25, 38.64], [-1.53, -0.48, 38.11], [-4.75, -6.42, 37.74], [-4.89, -1.35, 37.35], [-7.84, -6.9, 36.95], [-9.75, -8.29, 36.36], [-7.68, -9.82, 36.27], [-5.67, -8.32, 36.25], [-2.95, -0.76, 35.66], [-5.09, -10.79, 35.54], [-5.78, -6.02, 35.11], [-9.08, -11.59, 34.59], [-9.04, -6.85, 34.37], [-6.76, -8.62, 33.93], [-8.55, -9.84, 32.82], [-6.63, -11.41, 33.17], [-4.63, -9.93, 33.05], [-7.0, -6.5, 32.79], [-5.31, -4.77, 32.71], [-4.78, -7.61, 32.17], [-3.97, -1.62, 31.69]], "largest_force_eV_per_A": 0.041}, "notes_on_the_results": {"warnings": ["The joined cell has rearranged, moving an atom of Sb in Sb₂Se₃ by 2.0 Å, and another search could end elsewhere.", "The crystals have begun to react or mix, and the values include that. These atoms have lost at least half of their shortest bonds to their own crystal, and are bonded to the other: 2 Sb of Sb₂Se₃ (from Se to Pt) and 1 Se of Sb₂Se₃ (from Sb to Pt)."]}, "run_times": ["structure search with the learned potential PET-MAD and D3 (228 atoms): 485 s on 16 vCPUs (Intel Xeon).", "r²SCAN+rVV10 potentials and edges of a bulk crystal in our DFT code (20 atoms): 27 s on 16 vCPUs (AMD EPYC).", "HSE06 band edges of a bulk crystal in our DFT code (20 atoms): 43 s on 16 vCPUs (AMD EPYC).", "r²SCAN+rVV10 relaxation of a slab in our DFT code, 5 runs (108 to 228 atoms): 200 to 3,252 s each on 16 vCPUs (AMD EPYC, Intel Xeon).", "r²SCAN+rVV10 single point of a slab in our DFT code, 2 runs (228 atoms): 707 to 984 s each on 60 vCPUs (AMD EPYC, Intel Xeon).", "r²SCAN+rVV10 single point of a slab in our DFT code, 3 runs (108 to 120 atoms): 194 to 919 s each on 16 vCPUs (AMD EPYC, Intel Xeon)."]}